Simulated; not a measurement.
{"series": "Thermal ALD from Ti(N(CH3)2)4 and Al(C2H5)3", "what_changes": "the film or its face", "about": "These values are gathered from the members' own records, and the series may have further members that aren't given here. A pair of members is compared in the methods that have both. The methods disagree on it if two put it in opposite orders, each by more than any stated margin, and it's otherwise too close to tell if one is within that margin. Signs are counted likewise. A percentage is null where the mean size is within the margin. Agreement between methods doesn't show that they're right.", "quantities": [{"quantity": "the lowest temperature at which one dose of the precursor by itself leaves a C atom a nm² in broken ligands, in K", "methods_and_checks": ["Our own mean-field simulations of thermal ALD on one face of the film, every 25 °C from 50 to 650 °C, with rate constants from plane-wave DFT: rev-vdW-DF2's structures and vibrations, and each functional's single points. Doses are 10 Pa of the precursor for 2 s and 100 Pa of each co-reactant for 10 s. optB88-vdW is close kin to rev-vdW-DF2, and RPBE has no dispersion, which can give a molecule a false barrier to landing. The model has only the film's own surface and buries free carbon only where a quantity says so, so it can miss the decomposition that ends a real window. It assumes that by-products never return, so that an uphill cycle can run, that a dose of Si or B limits itself, and that just one layer of a compound film can react in a cycle, and mixes freely. It also assumes that H and a co-reactant's own species don't crowd the precursor's, though in DFT's layers they do. Many windows rest on that, so a note gives rev-vdW-DF2's value with shared crowding where it differs. Each cycle has its own list of steps, whose choice can change a carbon-bearing precursor's growth hundreds of times, and decide whether there is any. A full layer can jam, since a step's products need their whole size in it, which can give a false lack of growth. Growth can be very sensitive to those sizes: making one residue 7% smaller cut one cycle's a hundredfold, and giving fragments that differ only in H their own sizes, in place of one, moved some onsets by over 200 K, in several functionals alike. Growth counts as the film's where it's near its composition, the precursor doesn't go on depositing with its residues, and no one foreign solid stays favoured, with over one atom a nm² of its foreign elements on the face, through all the doses (in unlimited growth, the precursor's) of the last cycle, or of most of the last ones where they swing. One usually is after some dose, so a real film may be impure. Growth doesn't count as self-limited where a longer dose of the precursor, or of a co-reactant with Al or Zn, was found to raise the deposit steeply, to several layers. All four functionals put every checked deposition from a halide, a carbonyl or RuO4 too far uphill, by about half of its enthalpy's mean size, so a lack of growth, or etching, may be false even where they agree. This model missed our pass mark against published processes (70% of each outcome right, and temperatures within 50 K, better than guessing their median and 75% in order). So did an earlier version, whose cases guided its changes. It ran at its own doses, on flat faces, and is fitted to no case, but wasn't built blind to any. Growth counted, self-limited or not, at any temperature that the paper tried, unless one foreign solid stayed favoured. The figures are rev-vdW-DF2's. Its new cases are too few for a pass. Of 6 processes that grew the metal, it grew it in 3, but all of those are just old cases with one more dose. In 6 that grew an oxide or a nitride, it grew no metal, but nothing else either. For 7 precursors, its temperatures of decomposition were a mean 219 K from the published ones (42% of the absolute temperature; +162 K with its sign), or 120 K (23%; +40 K) if their carbon can become graphite, against 85 K for guessing their median. Many of the published ones are only upper bounds, and one is disputed. On the old cases, which are no test of the changes, it grew the metal in 19 of the 24 that did (RPBE in 4, and rev-vdW-DF2 in 2 if every adsorbate crowds every other), and wrongly in 3 of the 11 that didn't. It was off by 78 K (16%; +58 K) in 18 lowest reported temperatures of growth, against 47 K for guessing, and by 267 K (50%; +255 K) in 8 of decomposition, or 126 K (24%; +37 K) with graphite, against 86 K. Temperatures outside 50 to 650 °C count as those ends, and without graphite 9 of the 15 precursors didn't decompose below 650 °C. Most of the processes that grew the metal burn the ligands of Ru, Rh or Ir, and none confirms the model's growth from a chloride, or of a silicide or an aluminide. The model also missed our pass mark on published processes for Co, Cu, Ni, Pt, W and four nitrides, with no silicide or aluminide among them. They were listed beforehand, but the model was then changed after runs on closely related cycles, and a few weren't calculated. In rev-vdW-DF2 it grew the metal in 13 of 15 that did (7 if every adsorbate crowds every other, and 4 in RPBE), though two of those were only a Cu precursor's own decomposition. The count stayed at 13 until more of nitrogen's steps were added, which made it 14, but that came after these results had been seen, so the gain is no test. It grew the metal in just 2 of 12 more that had been set aside as poorer tests. It grew a conducting nitride in 2 of 10 that did, and only from 450 °C. Of 28 that gave an oxide, another nitride or nothing, it wrongly grew the conductor in 11 (4 with that crowding), and nothing in 14. With O₂ or O₃ as the only co-reactant, all 12 processes of Co, Cu, Ni and W really gave oxides, but it gave the metal in 7. It was off by a mean 122 K (23% of the absolute temperature; +89 K with its sign) in 11 lowest reported temperatures of growth, most of all on the nitrides, against 79 K for guessing their median. In 11 temperatures of decomposition, many only bounds and none on Cu or Ni, it was off by 264 K (51%; +264 K), or 135 K (26%; +84 K) with graphite, against 66 K. Those figures count as 650 °C the 2 that didn't grow below that, and the 7 that didn't decompose (1 with graphite)."], "members": [{"member": "Al₃Ti(110)", "note": "None up to 923 K in RPBE. The precursor's carbon has no sink in the model's main runs, so any that stays shuts the face, and limits the growth by assumption. A lack of deposition by the precursor alone, or a window's upper end, is therefore no sign that it's stable. In the other limit, if its carbon can also become graphite with no barrier, which may be too easy, the precursor alone first goes on depositing at 625 °C in rev-vdW-DF2. Only bare C atoms and chains become graphite, so any other fragments can jam the face, and delay that by over 100 K. Near or below the simulated amounts of C*, DFT's layers rebuild the face or react, so their saturation is unsure, and a real face may go on reacting.", "rev-vdW-DF2": 373.0, "r²SCAN+rVV10": 398.0, "optB88-vdW": 373.0}, {"member": "γ-TiAl(110)", "note": "None up to 923 K in RPBE. The precursor's carbon has no sink in the model's main runs, so any that stays shuts the face, and limits the growth by assumption. A lack of deposition by the precursor alone, or a window's upper end, is therefore no sign that it's stable. In the other limit, if its carbon can also become graphite with no barrier, which may be too easy, the precursor alone still stops up to 650 °C in rev-vdW-DF2. Other residues, or fragments that don't reach bare C, can still shut the face, so that is no sign of stability either. Near or below the simulated amounts of C*, DFT's layers rebuild the face or react, so their saturation is unsure, and a real face may go on reacting.", "rev-vdW-DF2": 373.0, "r²SCAN+rVV10": 398.0, "optB88-vdW": 373.0}], "agreement": {"margin": 25.0, "all methods": {"on_each_member's_sign": {"agree": 2, "disagree": 0}, "on_each_pair's_order": {"agree": 0, "disagree": 0, "too_close_to_tell": 1}}, "r²SCAN+rVV10 against rev-vdW-DF2": {"on_each_member's_sign": {"agree": 2, "disagree": 0}, "on_each_pair's_order": {"agree": 0, "disagree": 0, "too_close_to_tell": 1}, "mean_difference": 25.0, "mean_absolute_difference_as_percent_of_the_mean_size": 6.7, "mean_absolute_difference_in_changes_between_members_as_percent_of_their_mean_size": null}, "optB88-vdW against rev-vdW-DF2": {"on_each_member's_sign": {"agree": 2, "disagree": 0}, "on_each_pair's_order": {"agree": 0, "disagree": 0, "too_close_to_tell": 1}, "mean_difference": 0.0, "mean_absolute_difference_as_percent_of_the_mean_size": 0.0, "mean_absolute_difference_in_changes_between_members_as_percent_of_their_mean_size": null}}}, {"quantity": "the width of the film's window of self-limited growth up to 400 °C, in K (25 for each temperature in it)", "methods_and_checks": ["Our own mean-field simulations of thermal ALD on one face of the film, every 25 °C from 50 to 650 °C, with rate constants from plane-wave DFT: rev-vdW-DF2's structures and vibrations, and each functional's single points. Doses are 10 Pa of the precursor for 2 s and 100 Pa of each co-reactant for 10 s. optB88-vdW is close kin to rev-vdW-DF2, and RPBE has no dispersion, which can give a molecule a false barrier to landing. The model has only the film's own surface and buries free carbon only where a quantity says so, so it can miss the decomposition that ends a real window. It assumes that by-products never return, so that an uphill cycle can run, that a dose of Si or B limits itself, and that just one layer of a compound film can react in a cycle, and mixes freely. It also assumes that H and a co-reactant's own species don't crowd the precursor's, though in DFT's layers they do. Many windows rest on that, so a note gives rev-vdW-DF2's value with shared crowding where it differs. Each cycle has its own list of steps, whose choice can change a carbon-bearing precursor's growth hundreds of times, and decide whether there is any. A full layer can jam, since a step's products need their whole size in it, which can give a false lack of growth. Growth can be very sensitive to those sizes: making one residue 7% smaller cut one cycle's a hundredfold, and giving fragments that differ only in H their own sizes, in place of one, moved some onsets by over 200 K, in several functionals alike. Growth counts as the film's where it's near its composition, the precursor doesn't go on depositing with its residues, and no one foreign solid stays favoured, with over one atom a nm² of its foreign elements on the face, through all the doses (in unlimited growth, the precursor's) of the last cycle, or of most of the last ones where they swing. One usually is after some dose, so a real film may be impure. Growth doesn't count as self-limited where a longer dose of the precursor, or of a co-reactant with Al or Zn, was found to raise the deposit steeply, to several layers. All four functionals put every checked deposition from a halide, a carbonyl or RuO4 too far uphill, by about half of its enthalpy's mean size, so a lack of growth, or etching, may be false even where they agree. This model missed our pass mark against published processes (70% of each outcome right, and temperatures within 50 K, better than guessing their median and 75% in order). So did an earlier version, whose cases guided its changes. It ran at its own doses, on flat faces, and is fitted to no case, but wasn't built blind to any. Growth counted, self-limited or not, at any temperature that the paper tried, unless one foreign solid stayed favoured. The figures are rev-vdW-DF2's. Its new cases are too few for a pass. Of 6 processes that grew the metal, it grew it in 3, but all of those are just old cases with one more dose. In 6 that grew an oxide or a nitride, it grew no metal, but nothing else either. For 7 precursors, its temperatures of decomposition were a mean 219 K from the published ones (42% of the absolute temperature; +162 K with its sign), or 120 K (23%; +40 K) if their carbon can become graphite, against 85 K for guessing their median. Many of the published ones are only upper bounds, and one is disputed. On the old cases, which are no test of the changes, it grew the metal in 19 of the 24 that did (RPBE in 4, and rev-vdW-DF2 in 2 if every adsorbate crowds every other), and wrongly in 3 of the 11 that didn't. It was off by 78 K (16%; +58 K) in 18 lowest reported temperatures of growth, against 47 K for guessing, and by 267 K (50%; +255 K) in 8 of decomposition, or 126 K (24%; +37 K) with graphite, against 86 K. Temperatures outside 50 to 650 °C count as those ends, and without graphite 9 of the 15 precursors didn't decompose below 650 °C. Most of the processes that grew the metal burn the ligands of Ru, Rh or Ir, and none confirms the model's growth from a chloride, or of a silicide or an aluminide. The model also missed our pass mark on published processes for Co, Cu, Ni, Pt, W and four nitrides, with no silicide or aluminide among them. They were listed beforehand, but the model was then changed after runs on closely related cycles, and a few weren't calculated. In rev-vdW-DF2 it grew the metal in 13 of 15 that did (7 if every adsorbate crowds every other, and 4 in RPBE), though two of those were only a Cu precursor's own decomposition. The count stayed at 13 until more of nitrogen's steps were added, which made it 14, but that came after these results had been seen, so the gain is no test. It grew the metal in just 2 of 12 more that had been set aside as poorer tests. It grew a conducting nitride in 2 of 10 that did, and only from 450 °C. Of 28 that gave an oxide, another nitride or nothing, it wrongly grew the conductor in 11 (4 with that crowding), and nothing in 14. With O₂ or O₃ as the only co-reactant, all 12 processes of Co, Cu, Ni and W really gave oxides, but it gave the metal in 7. It was off by a mean 122 K (23% of the absolute temperature; +89 K with its sign) in 11 lowest reported temperatures of growth, most of all on the nitrides, against 79 K for guessing their median. In 11 temperatures of decomposition, many only bounds and none on Cu or Ni, it was off by 264 K (51%; +264 K), or 135 K (26%; +84 K) with graphite, against 66 K. Those figures count as 650 °C the 2 that didn't grow below that, and the 7 that didn't decompose (1 with graphite)."], "members": [{"member": "Al₃Ti(110)", "note": "The precursor's carbon has no sink in the model's main runs, so any that stays shuts the face, and limits the growth by assumption. A lack of deposition by the precursor alone, or a window's upper end, is therefore no sign that it's stable. In the other limit, if its carbon can also become graphite with no barrier, which may be too easy, the precursor alone first goes on depositing at 625 °C in rev-vdW-DF2. Only bare C atoms and chains become graphite, so any other fragments can jam the face, and delay that by over 100 K. Near or below the simulated amounts of C*, DFT's layers rebuild the face or react, so their saturation is unsure, and a real face may go on reacting.", "rev-vdW-DF2": 0.0, "r²SCAN+rVV10": 0.0, "optB88-vdW": 0.0, "RPBE": 0.0}, {"member": "γ-TiAl(110)", "note": "The precursor's carbon has no sink in the model's main runs, so any that stays shuts the face, and limits the growth by assumption. A lack of deposition by the precursor alone, or a window's upper end, is therefore no sign that it's stable. In the other limit, if its carbon can also become graphite with no barrier, which may be too easy, the precursor alone still stops up to 650 °C in rev-vdW-DF2. Other residues, or fragments that don't reach bare C, can still shut the face, so that is no sign of stability either. Near or below the simulated amounts of C*, DFT's layers rebuild the face or react, so their saturation is unsure, and a real face may go on reacting.", "rev-vdW-DF2": 0.0, "r²SCAN+rVV10": 0.0, "optB88-vdW": 0.0, "RPBE": 0.0}], "agreement": {"margin": 25.0, "all methods but RPBE": {"on_each_member's_sign": {"agree": 0, "disagree": 0, "too_close_to_tell": 2}, "on_each_pair's_order": {"agree": 0, "disagree": 0, "too_close_to_tell": 1}}, "all methods": {"on_each_member's_sign": {"agree": 0, "disagree": 0, "too_close_to_tell": 2}, "on_each_pair's_order": {"agree": 0, "disagree": 0, "too_close_to_tell": 1}}, "r²SCAN+rVV10 against rev-vdW-DF2": {"on_each_member's_sign": {"agree": 0, "disagree": 0, "too_close_to_tell": 2}, "on_each_pair's_order": {"agree": 0, "disagree": 0, "too_close_to_tell": 1}, "mean_difference": 0.0, "mean_absolute_difference_as_percent_of_the_mean_size": null, "mean_absolute_difference_in_changes_between_members_as_percent_of_their_mean_size": null}, "optB88-vdW against rev-vdW-DF2": {"on_each_member's_sign": {"agree": 0, "disagree": 0, "too_close_to_tell": 2}, "on_each_pair's_order": {"agree": 0, "disagree": 0, "too_close_to_tell": 1}, "mean_difference": 0.0, "mean_absolute_difference_as_percent_of_the_mean_size": null, "mean_absolute_difference_in_changes_between_members_as_percent_of_their_mean_size": null}, "RPBE against rev-vdW-DF2": {"on_each_member's_sign": {"agree": 0, "disagree": 0, "too_close_to_tell": 2}, "on_each_pair's_order": {"agree": 0, "disagree": 0, "too_close_to_tell": 1}, "mean_difference": 0.0, "mean_absolute_difference_as_percent_of_the_mean_size": null, "mean_absolute_difference_in_changes_between_members_as_percent_of_their_mean_size": null}}}]}